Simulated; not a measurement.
{"subject": "Diffusion of S along the Σ19 (331)[1-10] symmetric tilt boundary of Cu (fcc)", "series": ["Solutes and the host's own atoms diffusing along the Σ19 (331)[1-10] symmetric tilt boundary of Cu (fcc), in which the moving element changes", "Diffusion of S along grain boundaries of Cu (fcc), in which the boundary changes", "Diffusion of S along the Σ19 (331)[1-10] symmetric tilt boundary of metals, in which the host changes"], "method": "Plane-wave PAW r²SCAN, at a cutoff of 450 eV, with no spin–orbit coupling, zero-point energy, tunnelling or entropy. The periodic cell has 224 sites and one defect, 10.1 Å from its images. Its size is fixed, as are the atoms at its second boundary, 11.7 Å away. The perfect crystal's cell has 108 sites, and meshes that are about as dense. A learned potential proposed the defect's forms and the hops between them, some of several atoms at once, within about 4.5 Å of the boundary. An optimiser of ours then relaxed on r²SCAN's forces the forms that might be lowest, and the forms and saddles of the lowest routes, aiming at 0.03 eV/Å, on 4 k-points and with a Gaussian smearing of 0.25 eV. Those runs had no spin. Hops in which atoms pass from site to site in a ring round the cell were left out. Each relaxed hop was traced from end to end, in steps that move no atom by more than about 1 Å, so a short one may have no points but its ends and its top. No frequencies were calculated. Each energy is a single point on 24 k-points, with a search for lower electronic states, extrapolated from a smearing of 0.15 eV. There the program solves a few k-points and interpolates to the rest, and the search's trials take a coarser mesh. The other methods are such single points on r²SCAN's deciding structures, on 24 k-points, scaled to their own volume of Cu: PBEsol (360 eV, lengths × 0.9964) and RPBE (360 eV, lengths × 1.0269). Lengths, charges and moments are r²SCAN's. A route is a chain of hops that carries S on without end, at least partly along the named direction, and its migration barrier is its highest point over that defect's lowest form. A guest and its vacancy or extra atom travel together, within about half the cell's width, so routes on which they part are left out. Each activation energy counts from the lowest state in its own cell, so where the boundary binds the mover it can have a higher one than the crystal and still carry more. An activation energy adds the cost of forming that defect from the lowest state of S in the same cell, with the host's atoms taken from or given to the perfect crystal.", "known_errors": "In random cases without a gap, a second search, twice as hard and on another potential, changed the easiest direction's value by 0.03 eV on average (2% of the mean value), and by over 0.1 eV in 4 of 32, and the other direction's by 0.02 eV on average (1% of the mean value), and by over 0.1 eV in 3 of 32. In tests, mostly of metals' grain boundaries, a new search in a cell of about twice the area changed the easiest direction's value by 0.15 eV on average (8% of the mean value), and by over 0.1 eV in 7 of 12, and the other direction's by 0.13 eV on average (6% of the mean value), and by over 0.1 eV in 3 of 11. One ordered boundary or interface at 0 K isn't a real one, which is more disordered and has many routes.", "lab_check": "This sort missed its lab check, of activation energies in metals. Differences between guests in one metal were off by 0.41 eV, or 148% of their measured size. Differences between metals' self-diffusion were off by 0.50 eV, or 54% of their measured size. Most guests' measurements are of the triple product, which includes segregation, and were compared with the route's top over the guest in the perfect crystal. The median of three of our higher-energy boundaries stood for a polycrystal. Each was taken in its easiest direction, though a real polycrystal needs the harder ones too.", "clean_boundary": {"method": "r²SCAN", "crystal": "fcc", "sigma": 19, "disorientation_deg": 26.53, "energy_J_m2": 0.893, "excess_volume_A": 0.22, "work_of_separation_J_m2": 2.73, "roomiest_hole_radius_A": 2.01, "roomiest_hole_radius_in_the_bulk_A": 1.79, "repeat_in_coincidence_cells": 2, "found_by": "A search of 4,883 trials on interatomic potentials, ranked by the learned PET-MAD, varied the grains' slide, the boundary's number of atoms and its repeat, at the crystal's composition. r²SCAN relaxed the lowest candidates, and this is the lowest of those that ended soundly, or the simplest that ties with it. Another form lies within 3% of its energy."}, "in_the_perfect_crystal": [{"defect": "S on a site", "searched": {"PET-MAD": {"starts": 5, "forms": 1}, "r²SCAN": {"forms": 1}}, "forms": [{"form": "A", "S": {"neighbours_A": {"Cu": [2.55, 2.55, 2.55, 2.56, 2.56, 2.56, 2.56, 2.56, 2.57, 2.57, 2.57, 2.57]}, "next_atom_beyond_those_A": 3.59, "Voronoi_volume_A3": 11.9, "from_the_nearest_Cu_site_A": 0.01, "Bader_charge_e": -0.75}, "over_the_lowest_form_eV": {"r²SCAN": 0.0}}], "lowest_form_over_the_lowest_state_of_S_here_eV": {"r²SCAN": 0.0, "PBEsol": 0.0, "RPBE": 0.0}}, {"defect": "S in place of Cu, with one Cu vacancy", "searched": {"PET-MAD": {"starts": 20, "forms": 5, "paths": 9}, "r²SCAN": {"forms": 1, "paths": 2}}, "forms": [{"form": "A", "S": {"neighbours_A": {"Cu": [2.4, 2.4, 2.41, 2.41, 2.55, 2.58, 2.7, 2.71, 2.72, 2.72, 2.81]}, "next_atom_beyond_those_A": 3.39, "Voronoi_volume_A3": 13.1, "from_the_nearest_Cu_site_A": 0.29, "Bader_charge_e": -0.74}, "emptiest_Cu_site_before_it_was_emptied": {"neighbours_A": {"Cu": [2.53, 2.53, 2.53, 2.53, 2.53, 2.53, 2.53, 2.53, 2.53, 2.53, 2.53, 2.53]}, "next_atom_beyond_those_A": 3.58, "Voronoi_volume_A3": 11.4}, "nearest_atom_to_that_site_now_A": 2.24, "S_to_that_A": 2.24, "over_the_lowest_form_eV": {"r²SCAN": 0.0}}], "lowest_form_over_the_lowest_state_of_S_here_eV": {"r²SCAN": 0.73, "PBEsol": 0.87, "RPBE": 0.64}, "main_hops": [{"hop": 1, "between_forms": ["A", "A"], "atoms_that_move_A": [["S", 1.96]], "S_at_the_top": {"neighbours_A": {"Cu": [2.25, 2.26, 2.29, 2.29]}, "next_atom_beyond_those_A": 2.73, "Voronoi_volume_A3": 14.4, "Bader_charge_e": -0.71}, "top_over_its_two_ends_eV": {"r²SCAN": [0.2, 0.2]}, "top_over_the_lowest_form_eV": {"r²SCAN": 0.2}}, {"hop": 2, "between_forms": ["A", "A"], "atoms_that_move_A": [["Cu", 2.5]], "Cu_at_the_top": {"neighbours_A": {"S": [2.25], "Cu": [2.34, 2.36, 2.36, 2.75, 2.75, 2.75, 2.76]}, "next_atom_beyond_those_A": 3.29, "Voronoi_volume_A3": 14.5, "Bader_charge_e": 0.2}, "top_over_its_two_ends_eV": {"r²SCAN": [0.74, 0.74]}, "top_over_the_lowest_form_eV": {"r²SCAN": 0.74}}], "lowest_route_in_any_direction": {"hops_in_a_repeat": 4, "repeat_A": 2.53, "highest_hop": 2, "migration_barrier_eV": {"r²SCAN": 0.74, "PBEsol": 0.74, "RPBE": 0.64}}}, {"defect": "S as an interstitial, or on a site beside an interstitial Cu atom", "not_calculated": "The learned potential put this defect's forms, and any routes that it found, over 1 eV above another's."}], "at_the_boundary": [{"defect": "S on a site", "searched": {"PET-MAD": {"starts": 27, "forms": 11}, "r²SCAN": {"forms": 3}}, "forms": [{"form": "A", "S": {"height_A": 0.99, "neighbours_A": {"Cu": [2.4, 2.41, 2.42, 2.42, 2.43, 2.51, 2.54, 2.56, 2.56, 2.63]}, "next_atom_beyond_those_A": 3.31, "Voronoi_volume_A3": 12.0, "from_the_nearest_Cu_site_A": 0.09, "Bader_charge_e": -0.78}, "over_the_lowest_form_eV": {"r²SCAN": 0.0}}, {"form": "B", "S": {"height_A": 0.15, "neighbours_A": {"Cu": [2.34, 2.42, 2.43, 2.51, 2.51, 2.51, 2.56, 2.56, 2.75, 3.01, 3.01]}, "next_atom_beyond_those_A": 3.33, "Voronoi_volume_A3": 12.7, "from_the_nearest_Cu_site_A": 0.13, "Bader_charge_e": -0.74}, "over_the_lowest_form_eV": {"r²SCAN": 0.01}}], "lowest_form_over_the_lowest_state_of_S_here_eV": {"r²SCAN": 0.01, "PBEsol": 0.02, "RPBE": 0.04}}, {"defect": "S in place of Cu, with one Cu vacancy", "searched": {"PET-MAD": {"starts": 263, "forms": 255, "paths": 442}, "r²SCAN": {"forms": 17, "paths": 15, "further_tops_looked_at": 10}}, "forms": [{"form": "A", "S": {"height_A": 0.13, "neighbours_A": {"Cu": [2.25, 2.28, 2.28, 2.35, 2.44, 2.5]}, "next_atom_beyond_those_A": 2.88, "Voronoi_volume_A3": 13.7, "from_the_nearest_Cu_site_A": 1.15, "Bader_charge_e": -0.73}, "emptiest_Cu_site_before_it_was_emptied": {"height_A": 1.1, "neighbours_A": {"Cu": [2.42, 2.42, 2.44, 2.44, 2.47, 2.47, 2.48, 2.51, 2.51, 2.53, 2.53]}, "next_atom_beyond_those_A": 3.27, "Voronoi_volume_A3": 11.2}, "nearest_atom_to_that_site_now_A": 1.95, "S_to_that_A": 1.95, "over_the_lowest_form_eV": {"r²SCAN": 0.0}}, {"form": "B", "S": {"height_A": 1.03, "neighbours_A": {"Cu": [2.33, 2.34, 2.36, 2.43, 2.43, 2.45, 2.46, 2.54, 2.6]}, "next_atom_beyond_those_A": 3.37, "Voronoi_volume_A3": 12.0, "from_the_nearest_Cu_site_A": 0.15, "Bader_charge_e": -0.8}, "emptiest_Cu_site_before_it_was_emptied": {"height_A": 0.92, "neighbours_A": {"Cu": [2.42, 2.42, 2.44, 2.44, 2.44, 2.48, 2.53, 2.53, 2.56, 2.56]}, "next_atom_beyond_those_A": 3.12, "Voronoi_volume_A3": 11.9}, "nearest_atom_to_that_site_now_A": 2.23, "S_to_that_A": 2.51, "over_the_lowest_form_eV": {"r²SCAN": 0.04}}, {"form": "C", "S": {"height_A": 0.44, "neighbours_A": {"Cu": [2.27, 2.3, 2.32, 2.34, 2.4, 2.52]}, "next_atom_beyond_those_A": 2.93, "Voronoi_volume_A3": 14.1, "from_the_nearest_Cu_site_A": 1.22, "Bader_charge_e": -0.73}, "emptiest_Cu_site_before_it_was_emptied": {"height_A": 1.76, "neighbours_A": {"Cu": [2.44, 2.44, 2.46, 2.46, 2.51, 2.51, 2.53, 2.53, 2.56, 2.56, 2.56]}, "next_atom_beyond_those_A": 3.27, "Voronoi_volume_A3": 11.7}, "nearest_atom_to_that_site_now_A": 1.8, "S_to_that_A": 1.8, "over_the_lowest_form_eV": {"r²SCAN": 0.05}}, {"form": "D", "S": {"height_A": 0.98, "neighbours_A": {"Cu": [2.37, 2.38, 2.42, 2.46, 2.47, 2.48, 2.49, 2.57, 2.62]}, "next_atom_beyond_those_A": 3.31, "Voronoi_volume_A3": 12.8, "from_the_nearest_Cu_site_A": 0.17, "Bader_charge_e": -0.76}, "emptiest_Cu_site_before_it_was_emptied": {"height_A": 0.04, "neighbours_A": {"Cu": [2.39, 2.48, 2.51, 2.51, 2.51, 2.51, 2.53, 2.53, 2.73, 2.73, 2.73]}, "next_atom_beyond_those_A": 3.34, "Voronoi_volume_A3": 12.4}, "nearest_atom_to_that_site_now_A": 1.54, "S_to_that_A": 2.36, "host_atoms_well_off_their_sites": 1, "over_the_lowest_form_eV": {"r²SCAN": 0.12}}, {"form": "E", "S": {"height_A": 0.18, "neighbours_A": {"Cu": [2.34, 2.38, 2.4, 2.42, 2.44, 2.51, 2.6, 2.77, 2.89, 3.01]}, "next_atom_beyond_those_A": 3.47, "Voronoi_volume_A3": 13.0, "from_the_nearest_Cu_site_A": 0.2, "Bader_charge_e": -0.75}, "emptiest_Cu_site_before_it_was_emptied": {"height_A": 1.1, "neighbours_A": {"Cu": [2.42, 2.42, 2.44, 2.44, 2.47, 2.47, 2.48, 2.51, 2.51, 2.53, 2.53]}, "next_atom_beyond_those_A": 3.27, "Voronoi_volume_A3": 11.2}, "nearest_atom_to_that_site_now_A": 2.3, "S_to_that_A": 2.33, "over_the_lowest_form_eV": {"r²SCAN": 0.15}}, {"form": "F", "S": {"height_A": 0.14, "neighbours_A": {"Cu": [2.32, 2.38, 2.42, 2.44, 2.5, 2.51, 2.54, 2.76]}, "next_atom_beyond_those_A": 3.01, "Voronoi_volume_A3": 13.5, "from_the_nearest_Cu_site_A": 0.12, "Bader_charge_e": -0.74}, "emptiest_Cu_site_before_it_was_emptied": {"height_A": 0.04, "neighbours_A": {"Cu": [2.39, 2.48, 2.51, 2.51, 2.51, 2.51, 2.53, 2.53, 2.73, 2.73, 2.73]}, "next_atom_beyond_those_A": 3.34, "Voronoi_volume_A3": 12.4}, "nearest_atom_to_that_site_now_A": 2.24, "S_to_that_A": 2.52, "over_the_lowest_form_eV": {"r²SCAN": 0.2}}, {"form": "G", "S": {"height_A": 1.06, "neighbours_A": {"Cu": [2.33, 2.41, 2.42, 2.42, 2.46, 2.47, 2.52, 2.54, 2.62, 2.68]}, "next_atom_beyond_those_A": 3.43, "Voronoi_volume_A3": 12.2, "from_the_nearest_Cu_site_A": 0.17, "Bader_charge_e": -0.78}, "emptiest_Cu_site_before_it_was_emptied": {"height_A": 0.04, "neighbours_A": {"Cu": [2.39, 2.48, 2.51, 2.51, 2.51, 2.51, 2.53, 2.53, 2.73, 2.73, 2.73]}, "next_atom_beyond_those_A": 3.34, "Voronoi_volume_A3": 12.4}, "nearest_atom_to_that_site_now_A": 1.44, "S_to_that_A": 2.55, "host_atoms_well_off_their_sites": 1, "over_the_lowest_form_eV": {"r²SCAN": 0.29}}], "lowest_form_over_the_lowest_state_of_S_here_eV": {"r²SCAN": 0.4, "PBEsol": 0.54, "RPBE": 0.36}, "main_hops": [{"hop": 1, "between_forms": ["G", "E"], "atoms_that_move_A": [["S", 2.37], ["Cu", 0.91]], "S_at_the_top": {"height_A": 0.8, "neighbours_A": {"Cu": [2.3, 2.3, 2.32, 2.4, 2.43, 2.48, 2.69]}, "next_atom_beyond_those_A": 2.92, "Voronoi_volume_A3": 13.6, "Bader_charge_e": -0.75}, "top_over_its_two_ends_eV": {"r²SCAN": [0.21, 0.35]}, "top_over_the_lowest_form_eV": {"r²SCAN": 0.5}}, {"hop": 2, "between_forms": ["A", "D"], "atoms_that_move_A": [["Cu", 2.28], ["S", 1.31], ["Cu", 0.92]], "S_at_the_top": {"height_A": 1.02, "neighbours_A": {"Cu": [2.28, 2.38, 2.38, 2.41, 2.42, 2.48, 2.51, 2.52, 2.63]}, "next_atom_beyond_those_A": 3.29, "Voronoi_volume_A3": 12.2, "Bader_charge_e": -0.78}, "top_over_its_two_ends_eV": {"r²SCAN": [0.5, 0.38]}, "top_over_the_lowest_form_eV": {"r²SCAN": 0.5}}, {"hop": 3, "between_forms": ["one that isn't listed", "one that isn't listed"], "atoms_that_move_A": [["Cu", 2.19]], "Cu_at_the_top": {"height_A": 0.78, "neighbours_A": {"S": [2.29], "Cu": [2.35, 2.48, 2.48, 2.59, 2.65, 2.71]}, "next_atom_beyond_those_A": 3.0, "Voronoi_volume_A3": 14.6, "Bader_charge_e": 0.18}, "top_over_the_lowest_form_eV": {"r²SCAN": 0.54}}, {"hop": 4, "between_forms": ["one that isn't listed", "G"], "atoms_that_move_A": [["Cu", 2.14], ["Cu", 1.0]], "Cu_at_the_top": {"height_A": 0.61, "neighbours_A": {"S": [2.28], "Cu": [2.37, 2.38, 2.38, 2.54, 2.67, 2.68, 2.75, 2.81, 2.97]}, "next_atom_beyond_those_A": 3.31, "Voronoi_volume_A3": 13.6, "Bader_charge_e": 0.13}, "top_over_the_lowest_form_eV": {"r²SCAN": 0.55}}, {"hop": 5, "between_forms": ["one that isn't listed", "one that isn't listed"], "atoms_that_move_A": [["Cu", 2.49]], "Cu_at_the_top": {"height_A": 0.9, "neighbours_A": {"Cu": [2.37, 2.51, 2.54, 2.63, 2.65, 2.75, 2.79, 2.84, 2.92], "S": [2.39]}, "next_atom_beyond_those_A": 3.2, "Voronoi_volume_A3": 14.6, "Bader_charge_e": 0.17}, "top_over_the_lowest_form_eV": {"r²SCAN": 0.57}}, {"hop": 6, "between_forms": ["F", "E"], "atoms_that_move_A": [["Cu", 2.29]], "Cu_at_the_top": {"height_A": 0.56, "neighbours_A": {"S": [2.22], "Cu": [2.37, 2.41, 2.43, 2.53, 2.53, 2.7]}, "next_atom_beyond_those_A": 2.97, "Voronoi_volume_A3": 14.0, "Bader_charge_e": 0.16}, "top_over_its_two_ends_eV": {"r²SCAN": [0.39, 0.44]}, "top_over_the_lowest_form_eV": {"r²SCAN": 0.59}}], "lowest_route_along_[1-10]": {"hops_in_a_repeat": 5, "repeat_A": {"[1-10]": 2.53, "[11-6]": 0.0}, "highest_hop": 2, "migration_barrier_eV": {"r²SCAN": 0.5, "PBEsol": 0.43, "RPBE": 0.42}}, "lowest_route_along_[11-6]": {"hops_in_a_repeat": 26, "repeat_A": {"[1-10]": 0.0, "[11-6]": 11.02}, "highest_hop": 6, "migration_barrier_eV": {"r²SCAN": 0.59, "PBEsol": 0.53, "RPBE": 0.49}}}, {"defect": "S as an interstitial, or on a site beside an interstitial Cu atom", "searched": {"PET-MAD": {"starts": 170, "forms": 44, "paths": 543}, "r²SCAN": {"forms": 4, "paths": 5, "further_tops_looked_at": 13}}, "forms": [{"form": "A", "S": {"height_A": 0.14, "neighbours_A": {"Cu": [2.19, 2.24, 2.24, 2.26, 2.27, 2.28, 2.4, 2.41]}, "next_atom_beyond_those_A": 3.22, "Voronoi_volume_A3": 10.3, "from_the_nearest_Cu_site_A": 1.94, "Bader_charge_e": -0.82}, "over_the_lowest_form_eV": {"r²SCAN": 0.0}}, {"form": "B", "S": {"height_A": 0.41, "neighbours_A": {"Cu": [2.23, 2.25, 2.29, 2.34, 2.4, 2.44]}, "next_atom_beyond_those_A": 2.69, "Voronoi_volume_A3": 11.9, "from_the_nearest_Cu_site_A": 0.67, "Bader_charge_e": -0.74}, "Cu_atom_farthest_off_a_site": {"height_A": 0.02, "neighbours_A": {"S": [2.23], "Cu": [2.24, 2.3, 2.38, 2.39, 2.4, 2.43, 2.54, 2.78]}, "next_atom_beyond_those_A": 3.15, "Voronoi_volume_A3": 11.2, "from_the_nearest_Cu_site_A": 1.76}, "S_to_that_A": 2.23, "host_atoms_well_off_their_sites": 1, "over_the_lowest_form_eV": {"r²SCAN": 0.67}}, {"form": "C", "S": {"height_A": 0.99, "neighbours_A": {"Cu": [2.39, 2.41, 2.41, 2.42, 2.43, 2.47, 2.5, 2.57, 2.6, 2.68]}, "next_atom_beyond_those_A": 3.35, "Voronoi_volume_A3": 11.9, "from_the_nearest_Cu_site_A": 0.12, "Bader_charge_e": -0.79}, "Cu_atom_farthest_off_a_site": {"height_A": 0.09, "neighbours_A": {"Cu": [2.23, 2.27, 2.29, 2.31, 2.34, 2.35, 2.38, 2.43]}, "next_atom_beyond_those_A": 2.86, "Voronoi_volume_A3": 10.7, "from_the_nearest_Cu_site_A": 1.92}, "S_to_that_A": 4.01, "host_atoms_well_off_their_sites": 1, "over_the_lowest_form_eV": {"r²SCAN": 0.72}}, {"form": "D", "S": {"height_A": 1.14, "neighbours_A": {"Cu": [2.26, 2.29, 2.3, 2.39, 2.4, 2.4, 2.47, 2.49]}, "next_atom_beyond_those_A": 2.89, "Voronoi_volume_A3": 11.1, "from_the_nearest_Cu_site_A": 0.5, "Bader_charge_e": -0.77}, "Cu_atom_farthest_off_a_site": {"height_A": 0.03, "neighbours_A": {"Cu": [2.24, 2.29, 2.3, 2.33, 2.44, 2.48, 2.53, 2.7, 2.81], "S": [2.26]}, "next_atom_beyond_those_A": 3.52, "Voronoi_volume_A3": 10.7, "from_the_nearest_Cu_site_A": 1.77}, "S_to_that_A": 2.26, "host_atoms_well_off_their_sites": 1, "over_the_lowest_form_eV": {"r²SCAN": 0.89}}], "lowest_form_over_the_lowest_state_of_S_here_eV": {"r²SCAN": 0.0, "PBEsol": 0.0, "RPBE": 0.0}, "main_hops": [{"hop": 1, "between_forms": ["A", "A"], "atoms_that_move_A": [["S", 2.53]], "S_at_the_top": {"height_A": 0.0, "neighbours_A": {"Cu": [2.14, 2.15, 2.18, 2.29, 2.29, 2.37, 2.37]}, "next_atom_beyond_those_A": 3.12, "Voronoi_volume_A3": 10.9, "Bader_charge_e": -0.79}, "top_over_its_two_ends_eV": {"r²SCAN": [0.47, 0.47]}, "top_over_the_lowest_form_eV": {"r²SCAN": 0.47}}, {"hop": 2, "between_forms": ["A", "B"], "atoms_that_move_A": [["S", 2.12], ["Cu", 1.8]], "S_at_the_top": {"height_A": 0.31, "neighbours_A": {"Cu": [2.15, 2.22, 2.23, 2.27, 2.28]}, "next_atom_beyond_those_A": 2.71, "Voronoi_volume_A3": 12.6, "Bader_charge_e": -0.73}, "top_over_its_two_ends_eV": {"r²SCAN": [1.23, 0.56]}, "top_over_the_lowest_form_eV": {"r²SCAN": 1.23}}, {"hop": 3, "between_forms": ["D", "C"], "atoms_that_move_A": [["Cu", 2.78]], "Cu_at_the_top": {"height_A": 0.01, "neighbours_A": {"Cu": [2.21, 2.26, 2.29, 2.34, 2.43, 2.45, 2.53, 2.68, 2.77]}, "next_atom_beyond_those_A": 3.18, "Voronoi_volume_A3": 11.7, "Bader_charge_e": -0.05}, "top_over_its_two_ends_eV": {"r²SCAN": [0.38, 0.55]}, "top_over_the_lowest_form_eV": {"r²SCAN": 1.27}}], "lowest_route_along_[1-10]": {"hops_in_a_repeat": 1, "repeat_A": {"[1-10]": 2.53, "[11-6]": 0.0}, "highest_hop": 1, "migration_barrier_eV": {"r²SCAN": 0.47, "PBEsol": 0.48, "RPBE": 0.39}}, "lowest_route_along_[11-6]": {"hops_in_a_repeat": 8, "repeat_A": {"[1-10]": 0.0, "[11-6]": 11.02}, "highest_hop": 3, "migration_barrier_eV": {"r²SCAN": 1.27, "PBEsol": 1.35, "RPBE": 1.11}}}], "result": {"in the perfect crystal": {"carried_in_r²SCAN_by": "S in place of Cu, with one Cu vacancy", "activation_energy_eV": {"r²SCAN": 1.47, "PBEsol": 1.61, "RPBE": 1.28}}, "along [1-10]": {"carried_in_r²SCAN_by": "S as an interstitial, or on a site beside an interstitial Cu atom", "activation_energy_eV": {"r²SCAN": 0.47, "PBEsol": 0.48, "RPBE": 0.39}}, "along [11-6]": {"carried_in_r²SCAN_by": "S in place of Cu, with one Cu vacancy", "activation_energy_eV": {"r²SCAN": 0.99, "PBEsol": 1.08, "RPBE": 0.84}}, "segregation_energy_eV_negative_if_bound": {"r²SCAN": -0.66, "PBEsol": -0.63, "RPBE": -0.56}, "easiest_top_over_the_lowest_state_in_the_perfect_crystal_eV": {"r²SCAN": -0.19, "PBEsol": -0.16, "RPBE": -0.17}, "easiest_direction_less_the_perfect_crystal_eV": {"r²SCAN": -1.0, "PBEsol": -1.14, "RPBE": -0.89}, "agreement": "The methods agree on the sign. In r²SCAN, PBEsol and RPBE the activation energy is lower along the boundary. They span 0.25 eV, or 22% of the largest.", "with_the_segregation_energy_counted": {"about": "That difference plus the segregation energy is the change in the activation energy of the flux of S, while it's dilute and in equilibrium with the perfect crystal. A strongly bound one soon fills its sites, and then gains less.", "easiest_direction_less_the_perfect_crystal_eV": {"r²SCAN": -1.66, "PBEsol": -1.77, "RPBE": -1.45}, "agreement": "The methods agree on the sign. In r²SCAN, PBEsol and RPBE that flux has a lower activation energy along the boundary. They span 0.32 eV, or 18% of the largest."}, "log10_rates": {"about": "The common logarithm of (kT/h) exp(−E/kT), per second, with that activation energy as E. The prefactor is assumed, and entropies and correlation are left out, so it may be off by a few powers of ten.", "at_100_C": {"easiest direction": {"r²SCAN": 6.5, "PBEsol": 6.4, "RPBE": 7.6, "spread": 1.2}, "perfect crystal": {"r²SCAN": -7.0, "PBEsol": -8.9, "RPBE": -4.4, "spread": 4.5}}, "at_400_C": {"easiest direction": {"r²SCAN": 9.6, "PBEsol": 9.6, "RPBE": 10.2, "spread": 0.6}, "perfect crystal": {"r²SCAN": 2.1, "PBEsol": 1.1, "RPBE": 3.6, "spread": 2.5}}}}, "structures": {"of": "S as an interstitial, or on a site beside an interstitial Cu atom, at the boundary, relaxed in r²SCAN", "cell_A": [[10.1135, 0.0, 0.0], [5.0567, 11.0209, 0.0], [0.0, 0.0, 23.4153]], "boundary_at_z_A": 11.71, "symbols": "Cu Cu Cu Cu Cu Cu Cu Cu Cu Cu Cu Cu Cu Cu Cu Cu Cu Cu Cu Cu Cu Cu Cu Cu Cu Cu Cu Cu Cu Cu Cu Cu Cu Cu Cu Cu Cu Cu Cu Cu Cu Cu Cu Cu Cu Cu Cu Cu Cu Cu Cu Cu Cu Cu Cu Cu Cu Cu Cu Cu Cu Cu Cu Cu Cu Cu Cu Cu Cu Cu Cu Cu Cu Cu Cu Cu Cu Cu Cu Cu Cu Cu Cu Cu Cu Cu Cu Cu Cu Cu Cu Cu Cu Cu Cu Cu Cu Cu Cu Cu Cu Cu Cu Cu Cu Cu Cu Cu Cu Cu Cu Cu Cu Cu Cu Cu Cu Cu Cu Cu Cu Cu Cu Cu Cu Cu Cu Cu Cu Cu Cu Cu Cu Cu Cu Cu Cu Cu Cu Cu Cu Cu Cu Cu Cu Cu Cu Cu Cu Cu Cu Cu Cu Cu Cu Cu Cu Cu Cu Cu Cu Cu Cu Cu Cu Cu Cu Cu Cu Cu Cu Cu Cu Cu Cu Cu Cu Cu Cu Cu Cu Cu Cu Cu Cu Cu Cu Cu Cu Cu Cu Cu Cu Cu Cu Cu Cu Cu Cu Cu Cu Cu Cu Cu Cu Cu Cu Cu Cu Cu Cu Cu Cu Cu Cu Cu Cu Cu Cu Cu Cu Cu Cu Cu S", "lowest_form_A": [[1.26, 10.59, 0.04], [1.26, 7.37, 0.92], [0.0, 1.46, 1.1], [1.26, 3.48, 1.74], [0.0, 9.27, 1.76], [0.0, 3.76, 21.65], [1.26, 8.99, 21.68], [0.0, 6.97, 22.31], [1.26, 1.86, 22.49], [1.26, 5.08, 23.37], [3.79, 10.59, 0.04], [3.79, 7.37, 0.92], [2.53, 1.46, 1.1], [3.79, 3.48, 1.74], [2.53, 9.27, 1.76], [2.53, 3.76, 21.65], [3.79, 8.99, 21.68], [2.53, 6.97, 22.31], [3.79, 1.86, 22.49], [3.79, 5.08, 23.37], [6.32, 10.59, 0.04], [6.32, 7.37, 0.92], [5.06, 1.46, 1.1], [6.32, 3.48, 1.74], [5.06, 9.27, 1.76], [5.06, 3.76, 21.65], [6.32, 8.99, 21.68], [5.06, 6.97, 22.31], [6.32, 1.86, 22.49], [6.32, 5.08, 23.37], [8.85, 10.59, 0.04], [8.85, 7.37, 0.92], [7.58, 1.46, 1.1], [8.85, 3.48, 1.74], [7.58, 9.27, 1.76], [7.58, 3.76, 21.65], [8.85, 8.99, 21.68], [7.58, 6.97, 22.31], [8.85, 1.86, 22.49], [8.85, 5.08, 23.37], [-0.0, 5.63, 2.3], [1.26, 0.12, 2.7], [1.26, 7.7, 3.33], [-0.0, 2.15, 3.46], [1.26, 4.24, 4.1], [-0.0, 9.69, 4.28], [-0.0, 6.25, 4.89], [1.26, 0.67, 5.11], [-0.0, 2.74, 5.81], [1.26, 8.25, 5.83], [1.26, 4.8, 6.52], [-0.0, 10.26, 6.79], [-0.0, 6.82, 7.39], [1.26, 1.24, 7.51], [-0.0, 3.34, 8.17], [1.26, 8.8, 8.35], [1.28, 5.36, 8.94], [-0.0, 10.86, 9.39], [-0.0, 7.22, 9.91], [1.36, 1.97, 9.8], [1.26, 9.11, 10.78], [1.27, 6.0, 11.67], [1.37, 0.33, 11.74], [1.3, 3.78, 12.73], [-0.0, 9.51, 12.82], [1.26, 7.52, 13.5], [0.0, 1.77, 13.73], [0.0, 5.42, 14.12], [1.26, 10.88, 14.41], [1.28, 3.35, 15.13], [0.0, 8.87, 15.21], [1.27, 6.79, 15.88], [0.0, 1.29, 16.07], [0.0, 4.77, 16.69], [1.26, 10.33, 16.86], [0.0, 8.28, 17.58], [1.27, 2.75, 17.6], [1.27, 6.21, 18.3], [0.0, 0.74, 18.53], [0.0, 4.19, 19.16], [1.26, 9.76, 19.31], [-0.0, 7.67, 19.94], [1.27, 2.19, 20.09], [1.26, 5.64, 20.71], [0.0, 0.12, 21.11], [2.53, 5.63, 2.3], [3.79, 0.13, 2.71], [3.79, 7.69, 3.33], [2.53, 2.15, 3.47], [3.79, 4.24, 4.11], [2.53, 9.68, 4.27], [2.53, 6.25, 4.89], [3.79, 0.68, 5.14], [2.53, 2.74, 5.83], [3.79, 8.25, 5.83], [3.79, 4.8, 6.54], [2.52, 10.24, 6.77], [2.53, 6.82, 7.39], [3.79, 1.24, 7.6], [2.54, 3.35, 8.19], [3.79, 8.79, 8.34], [3.8, 5.36, 8.96], [2.51, 10.83, 9.36], [2.53, 7.23, 9.9], [3.81, 2.0, 9.98], [2.54, 4.07, 10.6], [3.79, 9.11, 10.78], [3.8, 5.96, 11.66], [3.82, 0.39, 11.76], [3.8, 3.69, 12.65], [2.52, 9.51, 12.82], [3.79, 7.52, 13.48], [2.56, 1.76, 13.52], [2.54, 5.41, 14.08], [3.78, 10.86, 14.44], [3.8, 3.33, 15.07], [2.53, 8.86, 15.22], [3.79, 6.78, 15.86], [2.52, 1.32, 16.0], [2.54, 4.77, 16.68], [3.79, 10.31, 16.88], [2.53, 8.27, 17.59], [3.79, 2.75, 17.57], [3.8, 6.21, 18.29], [2.53, 0.74, 18.5], [2.53, 4.18, 19.15], [3.79, 9.76, 19.32], [2.53, 7.67, 19.95], [3.79, 2.19, 20.08], [3.79, 5.64, 20.71], [2.53, 0.12, 21.11], [5.06, 5.63, 2.3], [6.32, 0.13, 2.71], [6.32, 7.69, 3.33], [5.06, 2.15, 3.48], [6.32, 4.24, 4.11], [5.06, 9.68, 4.26], [5.06, 6.25, 4.9], [6.32, 0.68, 5.14], [5.06, 2.74, 5.86], [6.32, 8.25, 5.83], [6.32, 4.8, 6.54], [5.06, 10.24, 6.75], [5.06, 6.82, 7.39], [6.32, 1.24, 7.59], [5.06, 3.34, 8.22], [6.32, 8.8, 8.34], [6.31, 5.36, 8.96], [5.06, 10.81, 9.29], [5.06, 7.23, 9.91], [6.29, 2.0, 9.98], [5.05, 4.05, 10.61], [6.31, 9.11, 10.78], [6.31, 5.96, 11.66], [6.29, 0.39, 11.76], [6.32, 3.69, 12.65], [5.06, 9.53, 12.81], [6.32, 7.52, 13.48], [5.06, 1.76, 13.46], [5.06, 5.4, 14.06], [6.34, 10.86, 14.44], [6.32, 3.33, 15.07], [5.06, 8.86, 15.21], [6.32, 6.78, 15.86], [5.06, 1.32, 15.98], [5.06, 4.76, 16.65], [6.33, 10.31, 16.88], [5.06, 8.26, 17.58], [6.32, 2.75, 17.57], [6.32, 6.21, 18.29], [5.06, 0.75, 18.5], [5.06, 4.18, 19.14], [6.32, 9.76, 19.32], [5.06, 7.67, 19.95], [6.32, 2.19, 20.08], [6.32, 5.64, 20.71], [5.06, 0.12, 21.11], [7.58, 5.63, 2.3], [8.85, 0.12, 2.7], [8.85, 7.7, 3.33], [7.58, 2.15, 3.47], [8.85, 4.24, 4.09], [7.58, 9.68, 4.27], [7.58, 6.25, 4.89], [8.85, 0.67, 5.11], [7.58, 2.74, 5.83], [8.85, 8.25, 5.83], [8.85, 4.8, 6.52], [7.59, 10.24, 6.77], [7.58, 6.82, 7.39], [8.85, 1.24, 7.5], [7.56, 3.35, 8.19], [8.85, 8.8, 8.35], [8.84, 5.36, 8.94], [7.6, 10.83, 9.36], [7.58, 7.23, 9.9], [8.74, 1.96, 9.79], [7.57, 4.07, 10.6], [8.85, 9.12, 10.78], [8.84, 6.0, 11.67], [8.75, 0.32, 11.74], [8.81, 3.78, 12.73], [7.59, 9.51, 12.82], [8.85, 7.52, 13.5], [7.56, 1.77, 13.51], [7.57, 5.4, 14.08], [8.86, 10.88, 14.41], [8.83, 3.35, 15.13], [7.59, 8.86, 15.22], [8.85, 6.79, 15.88], [7.59, 1.32, 16.0], [7.58, 4.77, 16.67], [8.85, 10.33, 16.86], [7.59, 8.27, 17.59], [8.85, 2.75, 17.6], [8.85, 6.21, 18.3], [7.59, 0.75, 18.5], [7.58, 4.18, 19.15], [8.85, 9.76, 19.31], [7.58, 7.67, 19.94], [8.85, 2.19, 20.09], [8.85, 5.64, 20.71], [7.59, 0.12, 21.11], [0.0, 4.15, 10.56], [-0.01, 2.13, 11.57]], "top_of_the_easiest_route_A": [[1.26, 10.59, 0.04], [1.26, 7.37, 0.92], [0.0, 1.46, 1.1], [1.26, 3.48, 1.74], [0.0, 9.27, 1.76], [0.0, 3.76, 21.65], [1.26, 8.99, 21.68], [0.0, 6.97, 22.31], [1.26, 1.86, 22.49], [1.26, 5.08, 23.37], [3.79, 10.59, 0.04], [3.79, 7.37, 0.92], [2.53, 1.46, 1.1], [3.79, 3.48, 1.74], [2.53, 9.27, 1.76], [2.53, 3.76, 21.65], [3.79, 8.99, 21.68], [2.53, 6.97, 22.31], [3.79, 1.86, 22.49], [3.79, 5.08, 23.37], [6.32, 10.59, 0.04], [6.32, 7.37, 0.92], [5.06, 1.46, 1.1], [6.32, 3.48, 1.74], [5.06, 9.27, 1.76], [5.06, 3.76, 21.65], [6.32, 8.99, 21.68], [5.06, 6.97, 22.31], [6.32, 1.86, 22.49], [6.32, 5.08, 23.37], [8.85, 10.59, 0.04], [8.85, 7.37, 0.92], [7.58, 1.46, 1.1], [8.85, 3.48, 1.74], [7.58, 9.27, 1.76], [7.58, 3.76, 21.65], [8.85, 8.99, 21.68], [7.58, 6.97, 22.31], [8.85, 1.86, 22.49], [8.85, 5.08, 23.37], [-0.0, 5.62, 2.3], [1.26, 0.12, 2.68], [1.26, 7.69, 3.33], [-0.0, 2.14, 3.46], [1.26, 4.23, 4.09], [-0.0, 9.68, 4.27], [-0.0, 6.23, 4.89], [1.26, 0.65, 5.06], [-0.0, 2.73, 5.81], [1.26, 8.24, 5.83], [1.26, 4.78, 6.53], [-0.0, 10.24, 6.77], [0.0, 6.79, 7.38], [1.26, 1.2, 7.4], [-0.01, 3.32, 8.17], [1.26, 8.81, 8.33], [1.26, 5.33, 8.96], [0.0, 10.84, 9.4], [-0.02, 7.24, 9.83], [1.26, 1.84, 9.62], [1.26, 9.07, 10.79], [1.26, 6.12, 11.55], [1.27, 0.17, 11.6], [1.27, 4.16, 12.88], [0.01, 9.5, 12.81], [1.26, 7.49, 13.51], [-0.04, 1.82, 13.52], [-0.06, 5.49, 14.26], [1.27, 10.91, 14.39], [1.26, 3.35, 15.15], [-0.0, 8.89, 15.21], [1.26, 6.85, 15.94], [0.0, 1.33, 15.99], [-0.01, 4.79, 16.71], [1.26, 10.35, 16.85], [-0.0, 8.31, 17.6], [1.26, 2.75, 17.59], [1.26, 6.23, 18.33], [-0.0, 0.76, 18.5], [-0.0, 4.19, 19.16], [1.26, 9.78, 19.31], [-0.0, 7.68, 19.95], [1.26, 2.18, 20.09], [1.26, 5.64, 20.72], [0.0, 0.12, 21.11], [2.53, 5.62, 2.3], [3.79, 0.12, 2.71], [3.79, 7.68, 3.33], [2.53, 2.14, 3.46], [3.8, 4.23, 4.1], [2.53, 9.68, 4.27], [2.53, 6.23, 4.89], [3.79, 0.67, 5.13], [2.53, 2.73, 5.81], [3.79, 8.23, 5.82], [3.8, 4.78, 6.54], [2.53, 10.24, 6.77], [2.52, 6.79, 7.38], [3.78, 1.21, 7.57], [2.54, 3.32, 8.17], [3.79, 8.78, 8.32], [3.78, 5.31, 8.98], [2.52, 10.84, 9.4], [2.54, 7.24, 9.83], [3.82, 1.96, 9.92], [2.54, 4.03, 10.63], [3.8, 9.08, 10.78], [3.77, 6.0, 11.64], [3.84, 0.36, 11.74], [3.83, 3.82, 12.74], [2.52, 9.5, 12.81], [3.8, 7.53, 13.5], [2.57, 1.82, 13.51], [2.59, 5.5, 14.26], [3.79, 10.91, 14.39], [3.8, 3.34, 15.1], [2.53, 8.89, 15.21], [3.82, 6.85, 15.92], [2.53, 1.33, 15.99], [2.54, 4.79, 16.71], [3.79, 10.35, 16.85], [2.53, 8.31, 17.6], [3.79, 2.75, 17.58], [3.8, 6.23, 18.32], [2.53, 0.76, 18.5], [2.53, 4.19, 19.16], [3.79, 9.78, 19.32], [2.53, 7.68, 19.95], [3.8, 2.19, 20.08], [3.79, 5.64, 20.71], [2.53, 0.12, 21.11], [5.06, 5.62, 2.3], [6.32, 0.12, 2.71], [6.32, 7.68, 3.32], [5.06, 2.14, 3.48], [6.32, 4.22, 4.11], [5.06, 9.66, 4.26], [5.06, 6.23, 4.9], [6.32, 0.67, 5.14], [5.05, 2.72, 5.86], [6.32, 8.22, 5.83], [6.32, 4.77, 6.54], [5.06, 10.21, 6.74], [5.05, 6.78, 7.39], [6.32, 1.22, 7.6], [5.06, 3.3, 8.22], [6.32, 8.76, 8.33], [6.32, 5.31, 8.97], [5.04, 10.76, 9.32], [5.04, 7.19, 9.86], [6.32, 1.99, 9.99], [5.05, 4.02, 10.63], [6.32, 8.96, 10.82], [6.32, 5.99, 11.65], [6.32, 0.37, 11.76], [6.32, 3.75, 12.68], [5.04, 9.52, 12.82], [6.32, 7.54, 13.48], [5.07, 1.8, 13.43], [5.08, 5.44, 14.12], [6.32, 10.91, 14.4], [6.32, 3.34, 15.07], [5.06, 8.9, 15.21], [6.32, 6.83, 15.88], [5.06, 1.34, 15.97], [5.06, 4.79, 16.66], [6.32, 10.36, 16.86], [5.06, 8.31, 17.6], [6.32, 2.76, 17.56], [6.32, 6.23, 18.29], [5.06, 0.76, 18.49], [5.06, 4.19, 19.14], [6.32, 9.78, 19.32], [5.06, 7.68, 19.95], [6.32, 2.19, 20.08], [6.32, 5.64, 20.71], [5.06, 0.12, 21.11], [7.58, 5.62, 2.3], [8.85, 0.12, 2.71], [8.85, 7.68, 3.33], [7.58, 2.14, 3.48], [8.85, 4.23, 4.1], [7.58, 9.66, 4.26], [7.58, 6.23, 4.9], [8.85, 0.67, 5.13], [7.59, 2.72, 5.85], [8.85, 8.23, 5.82], [8.84, 4.78, 6.53], [7.58, 10.21, 6.74], [7.59, 6.78, 7.39], [8.86, 1.21, 7.57], [7.58, 3.31, 8.22], [8.85, 8.78, 8.32], [8.86, 5.31, 8.97], [7.6, 10.76, 9.32], [7.59, 7.19, 9.86], [8.82, 1.96, 9.92], [7.59, 4.02, 10.63], [8.84, 9.08, 10.78], [8.86, 6.0, 11.64], [8.8, 0.36, 11.74], [8.82, 3.82, 12.73], [7.6, 9.52, 12.82], [8.84, 7.53, 13.5], [7.58, 1.8, 13.43], [7.56, 5.44, 14.12], [8.86, 10.91, 14.39], [8.85, 3.34, 15.1], [7.58, 8.91, 15.21], [8.82, 6.85, 15.92], [7.58, 1.34, 15.97], [7.58, 4.79, 16.66], [8.85, 10.35, 16.85], [7.58, 8.31, 17.6], [8.85, 2.76, 17.58], [8.84, 6.23, 18.32], [7.58, 0.76, 18.49], [7.58, 4.19, 19.14], [8.85, 9.78, 19.31], [7.58, 7.68, 19.95], [8.85, 2.19, 20.08], [8.85, 5.64, 20.71], [7.58, 0.12, 21.11], [-0.02, 4.03, 10.62], [1.26, 2.36, 11.71]]}, "run_times": ["search for forms and paths on the learned potential PET-MAD, 17 runs (107 to 225 atoms): 2 to 5,277 s each on 8 vCPUs (AMD EPYC, Intel Xeon).", "search for forms and paths on the learned potential PET-MAD, 2 runs (223 to 225 atoms): 5,647 to 6,693 s each on 16 vCPUs (AMD EPYC, Intel Xeon).", "force constants on the learned potential PET-MAD, from which DFT's optimiser starts, 19 runs (223 to 225 atoms): 80 to 325 s each on 8 vCPUs (AMD EPYC, Intel Xeon).", "r²SCAN relaxations of forms, paths and saddles in the DFT code, 23 runs (223 to 225 atoms): 14 to 181 s each on one H100.", "r²SCAN single point, with a search for lower electronic states, in the DFT code, 23 runs (107 to 225 atoms): 41 to 87 s each on one H100.", "PBEsol stresses of the perfect crystal, for its lattice, in the DFT code (1 atoms): 4 s on 16 vCPUs (AMD EPYC).", "PBEsol single point, with a search for lower electronic states, in the DFT code, 11 runs (223 to 225 atoms): 35 to 54 s each on one H100.", "RPBE stresses of the perfect crystal, for its lattice, in the DFT code (1 atoms): 5 s on 16 vCPUs (AMD EPYC).", "RPBE single point, with a search for lower electronic states, in the DFT code, 11 runs (223 to 225 atoms): 34 to 54 s each on one H100.", "r²SCAN single point, with a search for lower electronic states, in the DFT code, 4 runs (107 to 224 atoms): 30 to 56 s each on one H200.", "PBEsol single point, with a search for lower electronic states, in the DFT code (224 atoms): 35 s on one H200.", "RPBE single point, with a search for lower electronic states, in the DFT code (224 atoms): 37 s on one H200.", "r²SCAN relaxations of forms, paths and saddles in the DFT code, 4 runs (107 to 108 atoms): 102 to 197 s each on 8 vCPUs (AMD EPYC).", "PBEsol single point, with a search for lower electronic states, in the DFT code, 4 runs (107 to 108 atoms): 311 to 346 s each on 8 vCPUs (AMD EPYC).", "RPBE single point, with a search for lower electronic states, in the DFT code, 4 runs (107 to 108 atoms): 335 to 354 s each on 8 vCPUs (AMD EPYC).", "r²SCAN single point, with a search for lower electronic states, in the DFT code (108 atoms): 371 s on 16 vCPUs (AMD EPYC)."]}